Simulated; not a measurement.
{"title": "Ordered monolayers of R–SO₃H (R = dodecyl) on bare anatase TiO₂(101)", "method": "Plane-wave PAW DFT in VASP 6.6.1, at 0 K with no vibrations. rev-vdW-DF2 relaxed the structures, and r²SCAN+rVV10, optB88-vdW and BEEF-vdW are single points on those. The three vdW-DFs use VASP's recommended PAW datasets at 500 eV, and r²SCAN+rVV10 harder ones at 600 eV. The single points have real-space projectors, a dipole correction and on a metal a finer mesh of k-points than the relaxations. Smearing is Gaussian, of 0.15 eV on a metal and otherwise 0.03, and energies are extrapolated to none. At each density, rigid molecules with extended chains were packed from random starts, the learned potential PET-MAD-S with D3 relaxed and varied the best of those, and DFT relaxed the lowest few. The free molecule is the lowest of up to four conformers, with its chain extended. A second search on the potential began from the lowest arrangements of the heads and their protons that it had found with ethyl tails.", "known_errors": "This kind of calculation missed our marks against measured monolayers, each of which was compared at its measured density, or else at the one with the lowest energy per molecule. For 33 layers the change of work function was off by 0.5 to 0.6 eV (69 to 87%, by the functional), mostly too negative, which is about as poor as guessing one value. Only 8 of those were measured from a clean face, and there rev-vdW-DF2 was off by 0.4 eV (56%). The tilts of 22 were off by 23° (109%), mostly too large. The thicknesses of 13 were off by 18%, and the densities of 18 by 19%, both mostly too small. The energies are unchecked. A second, harder search of 55 random layers found a packing over 0.1 eV lower for 3 of them, by up to 0.3 eV (16%). It moved their changes of work function, which depend strongly on the packing, by about 0.14 eV (12%) on average, and by up to 1.6 eV. Finer k-points moved 16 layers' energies by at most 0.02 eV (0.3% on average). The layer is a perfect crystal with at most three molecules in its cell, on a flat face. So small a cell can space the heads unevenly, which overstates a layer's crowding. A real layer has disordered chains, domains and pinholes, and may rebuild the face, as thiolates do on Cu, Ag and Au by binding adatoms. The search started from the stated form of the head, with acidic protons free to move, so another form may be lower. No barrier to forming the layer, or to its falling apart, was calculated. The energies leave out the entropy that a gas loses on binding, and any solvent, so they don't by themselves say which density forms. ", "face": {"name": "bare anatase TiO₂(101)", "made": "The slab was cut from the bulk crystal, with 4 corrugated layers, of which the lowest is held. Its back is bare and relaxed. It keeps the lattice constants of r²SCAN+rVV10, and was relaxed again in each layer's own cell."}, "molecule": {"formula": "C₁₂H₂₆O₃S", "smiles": "OS(=O)(=O)CCCCCCCCCCCC", "R": "dodecyl"}, "equation": "R–SO₃H → RSO₃* + H*", "notation": "* marks what is on the face, and a negative energy is downhill from the clean face and the gas. The H* is on one of the face's anions. A tilt is from the face's normal, and the thickness runs from the clean face's highest atom to each molecule's highest, both other than H, and is averaged over the cell's molecules. The change of work function is that of the vacuum level over the face, against that under the slab. It leaves out band bending.", "layers": [{"molecules_per_nm²": 5.17, "area_per_molecule_Å²": 19.3, "molecules_in_the_cell": 2, "k_points": "3×3", "energy_of_the_equation_per_molecule_eV": {"rev-vdW-DF2": -2.37, "r²SCAN+rVV10": -2.58, "optB88-vdW": -2.94, "BEEF-vdW": -1.67}, "energy_per_area_in_rev-vdW-DF2_eV_per_nm²": -12.2, "tilt_of_each_tail_degrees": [25, 26], "thickness_Å": 16.6, "gauche_bonds_within_the_cell's_tails": 0, "each_molecule's_bonds_to_the_face_Å": ["O–Ti 1.92", "O–Ti 2.04"], "packings_relaxed_with_the_potential": 476, "DFT's_other_packings_above_it_eV_per_molecule": [0.0, 0.22]}, {"molecules_per_nm²": 3.45, "area_per_molecule_Å²": 29.0, "molecules_in_the_cell": 2, "k_points": "2×3", "energy_of_the_equation_per_molecule_eV": {"rev-vdW-DF2": -2.61, "r²SCAN+rVV10": -2.83, "optB88-vdW": -3.17, "BEEF-vdW": -2.11}, "energy_per_area_in_rev-vdW-DF2_eV_per_nm²": -9.0, "tilt_of_each_tail_degrees": [51, 52], "thickness_Å": 12.1, "gauche_bonds_within_the_cell's_tails": 0, "each_molecule's_bonds_to_the_face_Å": ["O–Ti 2.10, O–Ti 2.13", "O–Ti 1.96"], "packings_relaxed_with_the_potential": 476, "DFT's_other_packings_above_it_eV_per_molecule": [0.05, 0.26]}, {"molecules_per_nm²": 2.58, "area_per_molecule_Å²": 38.7, "molecules_in_the_cell": 1, "k_points": "3×3", "energy_of_the_equation_per_molecule_eV": {"rev-vdW-DF2": -2.75, "r²SCAN+rVV10": -3.04, "optB88-vdW": -3.33, "BEEF-vdW": -2.21}, "energy_per_area_in_rev-vdW-DF2_eV_per_nm²": -7.1, "tilt_of_each_tail_degrees": [62], "thickness_Å": 9.3, "gauche_bonds_within_the_cell's_tails": 0, "each_molecule's_bonds_to_the_face_Å": ["O–Ti 2.09, O–Ti 2.10"], "packings_relaxed_with_the_potential": 240, "DFT's_other_packings_above_it_eV_per_molecule": [0.01, 0.05]}], "between_the_densities": {"molecules_per_nm²_with_the_lowest_energy_per_molecule": {"rev-vdW-DF2": 2.58, "r²SCAN+rVV10": 2.58, "optB88-vdW": 2.58, "BEEF-vdW": 2.58}, "one_density_is_within_0.05_eV_of_the_lowest_in_every_method": true, "energy_of_each_added_molecule_eV": {"from 2.58 to 3.45 per nm²": {"rev-vdW-DF2": -2.2, "r²SCAN+rVV10": -2.2, "optB88-vdW": -2.7, "BEEF-vdW": -1.8}, "from 3.45 to 5.17 per nm²": {"rev-vdW-DF2": -1.9, "r²SCAN+rVV10": -2.1, "optB88-vdW": -2.5, "BEEF-vdW": -0.8}}, "note": "An added molecule's energy is a small difference between two layers, which magnifies their errors several times."}, "structure_of_one_layer": {"molecules_per_nm²": 5.17, "cell_Å": [[1.888, 5.124, 0.0], [-7.55, 0.0, 0.0], [0.0, 0.0, 48.0]], "atoms_Å": ["O -3.78 1.53 1.00 held", "Ti -3.78 3.12 1.88 held", "O -5.66 3.63 1.66 held", "O -3.78 5.08 2.40 held", "Ti -3.78 0.34 2.41 held", "O -3.78 2.17 3.38 held", "O -5.66 5.04 4.48", "Ti -0.00 1.66 5.32", "O -5.66 2.07 5.40", "O -0.00 3.57 5.99", "Ti -5.66 3.93 6.08", "O -0.01 0.64 6.89", "O -5.67 3.57 8.05", "Ti -0.01 0.27 8.80", "O -5.67 0.66 8.92", "O -0.00 2.12 9.56", "Ti -5.66 2.50 9.67", "O -5.64 4.35 10.41", "O -5.66 2.18 11.62", "Ti -5.66 4.09 12.31", "O -0.01 4.45 12.44", "O 0.00 0.76 13.10", "Ti -5.66 1.19 13.25", "O -5.68 3.00 13.92", "O -0.00 1.53 1.00 held", "Ti -0.00 3.12 1.88 held", "O -1.89 3.63 1.66 held", "O -0.00 5.08 2.40 held", "Ti -0.00 0.34 2.41 held", "O -0.00 2.17 3.38 held", "O -1.89 5.04 4.49", "Ti -3.78 1.64 5.32", "O -1.89 2.07 5.39", "O -3.78 3.57 5.99", "Ti -1.89 3.93 6.10", "O -3.77 0.64 6.89", "O -1.89 3.56 8.06", "Ti -3.78 0.24 8.81", "O -1.89 0.64 8.96", "O -3.78 2.12 9.56", "Ti -1.90 2.48 9.74", "O -1.92 4.35 10.43", "O -1.90 2.18 11.65", "Ti -1.89 4.03 12.33", "O -3.77 4.44 12.50", "O -3.79 0.74 13.21", "Ti -1.89 1.11 13.37", "O -1.87 2.94 13.97", "O -3.09 1.66 16.94", "S -1.82 1.02 16.67", "O -0.63 1.81 16.89", "O -1.81 0.50 15.19", "C -1.72 -0.46 17.65", "C -1.81 -0.12 19.14", "C -1.76 -1.39 19.98", "C -1.86 -1.13 21.49", "C -1.80 -2.42 22.31", "C -1.91 -2.20 23.82", "C -1.86 -3.50 24.61", "C -1.97 -3.32 26.13", "C -1.91 -4.64 26.90", "C -2.01 -4.48 28.41", "C -1.97 -5.81 29.16", "C -2.02 -5.66 30.68", "H -2.55 -1.10 17.33", "H -0.78 -0.96 17.39", "H -2.75 0.43 19.35", "H -0.98 0.56 19.43", "H -0.82 -1.94 19.76", "H -2.58 -2.07 19.67", "H -1.03 -0.46 21.80", "H -2.79 -0.59 21.71", "H -0.86 -2.96 22.09", "H -2.62 -3.09 21.98", "H -2.85 -1.66 24.05", "H -1.09 -1.53 24.15", "H -0.91 -4.03 24.38", "H -2.67 -4.17 24.27", "H -1.15 -2.65 26.48", "H -2.91 -2.79 26.37", "H -0.97 -5.16 26.64", "H -2.73 -5.30 26.54", "H -1.19 -3.83 28.77", "H -2.95 -3.94 28.67", "H -2.81 -6.45 28.81", "H -1.04 -6.35 28.87", "H -2.95 -5.15 30.99", "H -2.00 -6.64 31.18", "H -1.17 -5.07 31.05", "O -3.89 5.94 15.25", "S -3.70 4.81 16.22", "O -2.38 4.22 16.05", "O -4.82 3.86 16.12", "C -3.76 5.44 17.89", "C -3.65 4.25 18.84", "C -3.73 4.62 20.32", "C -3.66 3.35 21.18", "C -3.76 3.57 22.69", "C -3.71 2.26 23.47", "C -3.82 2.42 24.98", "C -3.76 1.10 25.74", "C -3.86 1.26 27.26", "C -3.82 -0.07 28.02", "C -3.91 0.10 29.54", "C -3.89 -1.23 30.29", "H -2.92 6.15 17.96", "H -4.71 5.99 17.96", "H -2.70 3.72 18.65", "H -4.45 3.53 18.61", "H -4.67 5.17 20.53", "H -2.90 5.31 20.60", "H -4.48 2.67 20.87", "H -2.72 2.81 20.95", "H -4.70 4.11 22.93", "H -2.94 4.24 23.03", "H -2.77 1.73 23.23", "H -4.52 1.60 23.12", "H -4.76 2.95 25.23", "H -3.00 3.08 25.34", "H -4.58 0.44 25.39", "H -2.82 0.57 25.49", "H -4.80 1.79 27.51", "H -3.04 1.91 27.61", "H -4.65 -0.72 27.67", "H -2.89 -0.61 27.76", "H -3.07 0.73 29.88", "H -4.83 0.66 29.79", "H -2.97 -1.80 30.07", "H -3.95 -1.09 31.38", "H -4.75 -1.86 29.99", "H -5.38 3.32 14.85", "H -2.04 3.40 14.88"]}, "run_times": ["rev-vdW-DF2 relaxation of a molecule in VASP, with the learned potential PET-MAD-S choosing the steps, 3 runs (42 atoms): 428 to 532 s each on 32 vCPUs (AMD EPYC, Intel Xeon).", "single points of a molecule in VASP, in rev-vdW-DF2, optB88-vdW, BEEF-vdW (42 atoms): 502 s on 32 vCPUs (AMD EPYC).", "single points of a molecule in VASP, in r²SCAN+rVV10 (42 atoms): 347 s on 32 vCPUs (AMD EPYC).", "search over packings with the learned potential PET-MAD-S and D3, 12 runs (72 to 156 atoms): 642 to 1,916 s each on 32 vCPUs (AMD EPYC, Intel Xeon).", "rev-vdW-DF2 relaxation in VASP, with the learned potential PET-MAD-S choosing the steps, 12 runs (72 to 156 atoms): 538 to 5,413 s each on 32 vCPUs (AMD EPYC, Intel Xeon).", "rev-vdW-DF2 relaxation in VASP, with the learned potential PET-MAD-S choosing the steps, 3 runs (48 atoms): 1,099 to 5,595 s each on 16 vCPUs (AMD EPYC).", "single points in VASP, in rev-vdW-DF2, optB88-vdW, BEEF-vdW, 4 runs (72 to 156 atoms): 883 to 1,480 s each on 32 vCPUs (AMD EPYC, Intel Xeon).", "single points in VASP, in r²SCAN+rVV10, 5 runs (48 to 156 atoms): 847 to 2,779 s each on 32 vCPUs (AMD EPYC, Intel Xeon).", "single points in VASP, in rev-vdW-DF2, with spin, 3 runs (90 to 156 atoms): 693 to 1,136 s each on 32 vCPUs (AMD EPYC).", "single points in VASP, in rev-vdW-DF2, optB88-vdW, BEEF-vdW (48 atoms): 981 s on 16 vCPUs (AMD EPYC).", "search over packings with the learned potential PET-MAD-S and D3, 6 runs (60 to 90 atoms): 236 to 892 s each on 16 vCPUs (AMD EPYC, Intel Xeon)."]}